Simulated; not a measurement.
{"series": "Adsorption of Mo(CO)6 on β-Si₃N₄(0001), beyond DFT", "what_changes": "how the surface is ended", "about": "These values are gathered from the members' own records, and the series may have further members that aren't given here. A pair of members is compared in the methods that have both. The methods disagree on it if two put it in opposite orders, each by more than any stated margin, and it's otherwise too close to tell if one is within that margin. Signs are counted likewise. A percentage is null where the mean size is within the margin. Agreement between methods doesn't show that they're right.", "quantities": [{"quantity": "adsorption energy, in eV", "methods_and_checks": ["Plane-wave PAW DFT, with one adsorbate in a periodic slab's cell. A learned potential proposed the poses, r²SCAN+rVV10 relaxed the best, and the other functionals took its lowest structure, which they relaxed again on metals and left as it was elsewhere, so another form may be lower in them. Each value is for the lowest structure found in which the adsorbate stays whole, counted from the clean slab and the free adsorbate, and is negative for binding. A member that reacted in every start, or in effect in its lowest structure, is missing. Reactions weren't searched for and no barrier was calculated, so a member with no remark on a lower product may be only metastable too. Members can also differ in their cell, as each one's coverage shows, and unlike surfaces in their slab's thickness and in how fully they're ended. The methods beyond DFT are single points on r²SCAN+rVV10's structures. The RPA takes the whole slab and PBEsol's orbitals, and rSE adds renormalised single excitations. A CCSD(T)-corrected value is RPA+rSE's on the slab, or failing that r²SCAN+rVV10's, plus CCSD(T)'s difference from it on a capped cluster."], "members": [{"member": "bare β-Si₃N₄(0001)", "note": "0.7 per nm²; O bonded to the surface's Si at 1.63 Å; counted from a metastable form of the clean slab; the search also met a lower product of a reaction, at -5.52 eV in r²SCAN+rVV10; in r²SCAN+rVV10 its class is unchecked against measurements; in RPA+rSE its class is unchecked against measurements", "RPA+rSE": -5.02, "RPA": -4.85, "r²SCAN+rVV10": -5.4, "rev-vdW-DF2": -4.79, "RPBE-D3": -3.75, "HSE06-D3": -5.51, "ωB97M-V": -5.03}, {"member": "β-Si₃N₄(0001) with 6.0 F and 6.0 NH per nm²", "note": "0.7 per nm²; hydrogen-bonded; in r²SCAN+rVV10 its class is unchecked against measurements; in CCSD(T) its class is unchecked against measurements", "CCSD(T)-corrected": -0.49, "RPA+rSE": -0.51, "RPA": -0.42, "r²SCAN+rVV10": -0.54, "rev-vdW-DF2": -0.42, "RPBE-D3": -0.49, "HSE06-D3": -0.58, "ωB97M-V": -0.56}, {"member": "β-Si₃N₄(0001) with 6.0 NH₂ and 6.0 NH per nm²", "note": "0.7 per nm²; no bond to the surface; in r²SCAN+rVV10 its class is unchecked against measurements; in CCSD(T) its class is unchecked against measurements", "CCSD(T)-corrected": -0.4, "RPA+rSE": -0.42, "RPA": -0.33, "r²SCAN+rVV10": -0.43, "rev-vdW-DF2": -0.33, "RPBE-D3": -0.42, "HSE06-D3": -0.49, "ωB97M-V": -0.44}, {"member": "β-Si₃N₄(0001) with 6.0 OH and 6.0 NH per nm²", "note": "0.7 per nm²; no bond to the surface; counted from a metastable form of the clean slab; in r²SCAN+rVV10 its class is unchecked against measurements; in CCSD(T) its class is unchecked against measurements; a value beyond DFT has a doubt", "CCSD(T)-corrected": -0.6, "RPA+rSE": -0.61, "RPA": -0.52, "r²SCAN+rVV10": -0.65, "rev-vdW-DF2": -0.49, "RPBE-D3": -0.54, "HSE06-D3": -0.67, "ωB97M-V": -0.69}], "agreement": {"margin": 0.05, "all methods": {"on_each_member's_sign": {"agree": 4, "disagree": 0}, "on_each_pair's_order": {"agree": 5, "disagree": 0, "too_close_to_tell": 1}}, "RPA against RPA+rSE": {"on_each_member's_sign": {"agree": 4, "disagree": 0}, "on_each_pair's_order": {"agree": 6, "disagree": 0}, "mean_difference": 0.11, "mean_absolute_difference_as_percent_of_the_mean_size": 6.7, "mean_absolute_difference_in_changes_between_members_as_percent_of_their_mean_size": 1.7}, "r²SCAN+rVV10 against RPA+rSE": {"on_each_member's_sign": {"agree": 4, "disagree": 0}, "on_each_pair's_order": {"agree": 6, "disagree": 0}, "mean_difference": -0.115, "mean_absolute_difference_as_percent_of_the_mean_size": 7.0, "mean_absolute_difference_in_changes_between_members_as_percent_of_their_mean_size": 8.1}, "rev-vdW-DF2 against RPA+rSE": {"on_each_member's_sign": {"agree": 4, "disagree": 0}, "on_each_pair's_order": {"agree": 6, "disagree": 0}, "mean_difference": 0.132, "mean_absolute_difference_as_percent_of_the_mean_size": 8.1, "mean_absolute_difference_in_changes_between_members_as_percent_of_their_mean_size": 3.2}, "RPBE-D3 against RPA+rSE": {"on_each_member's_sign": {"agree": 4, "disagree": 0}, "on_each_pair's_order": {"agree": 5, "disagree": 0, "too_close_to_tell": 1}, "mean_difference": 0.34, "mean_absolute_difference_as_percent_of_the_mean_size": 20.7, "mean_absolute_difference_in_changes_between_members_as_percent_of_their_mean_size": 27.8}, "HSE06-D3 against RPA+rSE": {"on_each_member's_sign": {"agree": 4, "disagree": 0}, "on_each_pair's_order": {"agree": 6, "disagree": 0}, "mean_difference": -0.173, "mean_absolute_difference_as_percent_of_the_mean_size": 10.5, "mean_absolute_difference_in_changes_between_members_as_percent_of_their_mean_size": 9.3}, "ωB97M-V against RPA+rSE": {"on_each_member's_sign": {"agree": 4, "disagree": 0}, "on_each_pair's_order": {"agree": 6, "disagree": 0}, "mean_difference": -0.04, "mean_absolute_difference_as_percent_of_the_mean_size": 2.4, "mean_absolute_difference_in_changes_between_members_as_percent_of_their_mean_size": 1.7}, "CCSD(T)-corrected against RPA+rSE": {"on_each_member's_sign": {"agree": 3, "disagree": 0}, "on_each_pair's_order": {"agree": 3, "disagree": 0}, "mean_difference": 0.0167, "mean_absolute_difference_as_percent_of_the_mean_size": 3.2, "mean_absolute_difference_in_changes_between_members_as_percent_of_their_mean_size": 5.3}}}]}